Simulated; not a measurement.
{"title": "Electromigration barriers: the Y antisite with a vacancy in Al3Y", "crystal": {"formula": "Al3Y", "structure": "D019", "space group": "P6_3/mmc (194)", "r²SCAN conventional cell's edges in Å, and its angles": [6.299, 6.299, 4.569, 90.0, 90.0, 120.0]}, "method": "Plane-wave PAW DFT in our DFT code, in a periodic cell of 96 sites, at the perfect crystal's lattice at 0 K, with no spin–orbit coupling or zero-point energy. The learned potential PET-MAD proposed the starting structures, and gives none of the values. Structures and vibrations are r²SCAN's, without spin, with 0.25 eV of Gaussian smearing and k-points about 0.25 Å⁻¹ apart. Energies are single points on an interpolated mesh that is three times as fine, extrapolated from 0.15 eV of smearing to none, each with a search for lower electronic and magnetic states at 0.29 Å⁻¹. PBEsol and RPBE take those structures, scaled to their own volumes of the crystal. The smooth cutoff's middle is 360 eV in r²SCAN and 360 eV in the others. Each energy is corrected to zero pressure, by r²SCAN's stress and bulk modulus. The vibrations of the saddle of hop 3 and the saddle of hop 4 were run separately, in 10 minutes on an H100, and aren't among its listed runs.", "lab_check": "This method missed its lab check. The main method differed from the measured values of 12 energies of vacancies' formation and migration by 12% on average; 5 elements' activation energies of self-diffusion by 3% on average; 5 elements' diffusion coefficients at high temperatures by a factor of 6.9 on average (all too low); 7 tracers' activation energies in compounds by 27% on average (5 too high); and 4 tracers' diffusion coefficients in compounds by a factor of 110 on average (all too low). Those are in Al, Co, Cu, Mo, MoSi2, Ni2Si, Ni3Al, NiAl, TiAl and W, and we found no firm value for Ru, Rh or Ir. Only the compounds' tracers were outside our limits. Compounds were taken as exactly stoichiometric, though a slight excess of one element can move their energies by more than these misses.", "our_tests": "In r²SCAN, in five or six crystals of high symmetry, cells of over twice the size moved 24 single defects' formation energies by 2% on average (0.13 eV at most), and 10 vacancies' barriers by 2% (0.08 eV). One of those cells' 9 searches for an interstitial missed its lowest form, by 0.2 eV. Denser k-points moved such energies by under 1% on average, and prefactors by up to threefold. A second search, on another potential, repeated 20 of 20 defects' barriers, and VASP's single points differed on 13 by under 1% on average (0.04 eV at most). A search can still miss a lower form or route. ", "about": "As this defect travels it carries 2 Al atoms the other way and 1 Y atom with it. A migration barrier is the highest saddle of the lowest route found on which the defect advances without end, over the lowest form that has the same atoms, which needn't lie on that route. How much it carries depends on its number too, so the activation energy adds its formation energy, with atoms taken from or given to the bulk. That is an effective energy at 300 °C, with the chemical potentials that the bulk's single defects set at the exact composition. Rates are from classical harmonic transition-state theory, with the forms in equilibrium with each other, and are poor for barriers under about 0.15 eV. All methods use r²SCAN's vibrations of all the free atoms, in which any mode under 1.0 THz counts as that, but for a saddle's unstable one. Diffusion is that of a walk on the listed hops. A hop with no prefactor of its own takes that of r²SCAN's limiting one, and a form with no vibrations of its own takes the entropy of r²SCAN's lowest. The walk's count of parallel paths can be threefold off. The temperatures stand for a working chip, an accelerated test and the hottest step in making its wiring, at zero pressure. The current's force isn't calculated here. Lengths are in Å, volumes in Å³, charges in e and moments in μB. Directions have three indices. Bader charges are rough, and are left out where the program found their basins unstable.", "search": {"about": "The potential tried hops of near atoms of either element into an empty site, and of two in a chain where one alone fell back. The defect had to stay within about 5 Å across, with at most three further misplaced atoms or empty sites. It sought no saddle over 7 eV. r²SCAN screened the likely hops by single points, and refined the lowest routes by climbing-image elastic bands.", "on the potential": {"forms": 93, "elastic bands": 184}, "in r²SCAN": {"single points": 38, "relaxations": 10, "elastic bands": 14}}, "effective formation energy of its lowest form, eV": {"r²SCAN": 3.63, "PBEsol": 3.13, "RPBE": 3.07, "spread": "0.56 eV, or 17% of their mean size"}, "binding energy of form 1 against its parts far apart (Al vacancy and Y on Al's site), in eV, positive if bound": {"r²SCAN": 0.98, "PBEsol": 0.97, "RPBE": 0.97}, "supercell": [[6.2992, -10.9106, 0.0], [-6.2992, -10.9106, 0.0], [0.0, 0.0, -13.7064]], "perfect crystal, in r²SCAN": {"Al": {"mean Bader charge": -0.48, "mean Bader volume": 20.7}, "Y": {"mean Bader charge": 1.43, "mean Bader volume": 16.5}}, "forms, with energies over each method's lowest": [{"form": 1, "energy, eV": {"r²SCAN": 0.0, "PBEsol": 0.0, "RPBE": 0.0}, "in r²SCAN": {"parts": [{"part": "Al vacancy", "neighbours": {"Y": "1 at 1.41, 2 at 3.01, 1 at 3.14, 1 at 3.28", "Al": "2 at 2.83, 2 at 2.98, 1 at 3.34"}, "neighbours in the perfect cell": {"Al": "2 at 2.74, 4 at 2.78", "Y": "2 at 3.07, 2 at 3.16"}, "neighbours' mean Bader charges": {"Y": 1.38, "Al": -0.73}}, {"part": "Y on Al's site", "neighbours": {"Al": "1 at 2.71, 2 at 2.78, 4 at 2.99", "Y": "1 at 3.32"}, "Bader charge": 1.18, "Bader volume": 18.3}], "the parts' distances from each other, from an antisite's lattice site": [2.74], "other atoms far off any site, with that distance": [["Y", 1.41], ["Al", 0.68]], "structure": {"elements, in order": "Al70Y25", "positions": [[1.7847, -6.251, -5.7111], [-1.7927, -6.2573, -5.711], [3.1542, -7.0239, -8.0108], [1.4572, -10.0694, -8.2022], [4.9429, -10.1223, -8.0108], [0.0054, -9.2907, -1.0973], [1.7518, -6.2717, -1.1468], [-1.7657, -6.2566, -1.1597], [3.1542, -7.0239, -3.4113], [1.4573, -10.0694, -3.2197], [4.9428, -10.1223, -3.4113], [0.0054, -9.2908, -10.3247], [1.7518, -6.2717, -10.2752], [-1.7657, -6.2566, -10.2623], [3.1382, -7.0168, -12.5643], [1.3888, -10.1087, -12.5643], [4.9409, -10.1397, -12.5643], [3.1337, -14.7901, -5.711], [4.9279, -11.6947, -5.711], [-0.0117, -1.587, -7.9978], [-1.7857, -4.6679, -7.9951], [1.7694, -4.6719, -7.9977], [3.1477, -14.7668, -1.1597], [4.8931, -11.713, -1.1469], [1.4054, -11.7156, -1.0974], [-0.0118, -1.5871, -3.4243], [-1.7856, -4.6679, -3.4269], [1.7694, -4.6719, -3.4244], [3.1476, -14.7666, -10.2623], [4.893, -11.713, -10.2752], [1.4055, -11.7157, -10.3247], [-0.0165, -1.5993, -12.5642], [-1.7801, -4.6645, -12.5642], [1.7565, -4.6697, -12.5642], [-3.1671, -14.7048, -5.711], [-1.957, -12.0413, -5.711], [-4.8697, -11.7562, -5.711], [-0.0116, -12.5028, -8.0522], [-1.7773, -15.5516, -8.014], [1.7615, -15.566, -8.0011], [-3.1654, -14.8265, -1.1067], [-1.3394, -11.6838, -1.1212], [-4.9742, -11.694, -1.1067], [-0.0118, -12.5029, -3.3697], [-1.7773, -15.5516, -3.4081], [1.7615, -15.566, -3.421], [-3.1654, -14.8266, -10.3154], [-1.3392, -11.6838, -10.3007], [-4.9743, -11.6939, -10.3154], [0.0208, -12.4835, -12.5642], [-1.7824, -15.5827, -12.5642], [1.7895, -15.5768, -12.5642], [0.0547, -20.26, -5.711], [1.7677, -17.1638, -5.711], [-1.7703, -17.0989, -5.711], [-3.1509, -7.0576, -8.0011], [-4.9081, -10.1292, -8.014], [-1.3853, -10.1241, -8.0529], [0.0002, -20.2365, -1.135], [1.7806, -17.1562, -1.1449], [-1.777, -17.1578, -1.135], [-3.1509, -7.0576, -3.4209], [-4.9081, -10.1293, -3.408], [-1.3854, -10.1241, -3.369], [0.0002, -20.2365, -10.2871], [1.7805, -17.1562, -10.2772], [-1.7769, -17.1579, -10.2871], [-3.1464, -7.0274, -12.5642], [-4.9377, -10.1182, -12.5643], [-1.3518, -10.106, -12.5643], [0.0052, -7.3213, -7.95], [3.2632, -9.0265, -5.7111], [0.0052, -7.3213, -3.472], [3.1912, -9.068, -1.0762], [-0.0071, -7.2586, -12.5642], [3.1912, -9.0681, -10.3458], [3.111, -12.7008, -7.9499], [-0.0157, -3.646, -5.7111], [3.111, -12.7008, -3.4721], [-0.0061, -3.6404, -1.1375], [3.1589, -12.7427, -12.5643], [-0.0061, -3.6404, -10.2845], [-3.2102, -12.7638, -8.1815], [-0.0168, -14.5202, -5.7111], [-3.2103, -12.7638, -3.2407], [-0.0069, -14.5438, -1.1104], [-3.1424, -12.7247, -12.5642], [-0.0069, -14.5437, -10.3116], [-0.008, -18.1889, -7.995], [-3.1346, -9.1207, -5.711], [-0.008, -18.1889, -3.427], [-3.1503, -9.0999, -1.11], [-0.0051, -18.1873, -12.5643], [-3.1502, -9.0999, -10.312], [0.3884, -10.684, -5.7109]]}}}, {"form": 2, "energy, eV": {"r²SCAN": 0.69, "PBEsol": 0.66, "RPBE": 0.71}, "in r²SCAN": {"parts": ["Al vacancy", "Y on Al's site"], "the parts' distances from each other, from an antisite's lattice site": [2.78]}}, {"form": 3, "energy, eV": {"r²SCAN": 0.84, "PBEsol": 0.82, "RPBE": 0.83}, "in r²SCAN": {"parts": ["Al vacancy", "Y on Al's site"], "the parts' distances from each other, from an antisite's lattice site": [4.57]}}, {"form": 4, "energy, eV": {"r²SCAN": 0.87, "PBEsol": 0.87, "RPBE": 0.87}, "in r²SCAN": {"parts": ["Al vacancy", "Y on Al's site"], "the parts' distances from each other, from an antisite's lattice site": [4.52]}}, {"form": 5, "energy, eV": {"r²SCAN": 0.92, "PBEsol": 0.89, "RPBE": 0.9}, "in r²SCAN": {"parts": ["Al vacancy", "Y on Al's site"], "the parts' distances from each other, from an antisite's lattice site": [3.9]}}, {"form": 6, "energy, eV": {"r²SCAN": 0.96, "PBEsol": 0.94, "RPBE": 0.95}, "in r²SCAN": {"parts": ["Al vacancy", "Y on Al's site"], "the parts' distances from each other, from an antisite's lattice site": [5.49]}}, {"form": 7, "energy, eV": {"r²SCAN": 0.99, "PBEsol": 0.98, "RPBE": 0.98}, "in r²SCAN": {"parts": ["Al vacancy", "Y on Al's site"], "the parts' distances from each other, from an antisite's lattice site": [5.49]}}, {"form": 8, "energy, eV": {"r²SCAN": 1.04, "PBEsol": 1.02, "RPBE": 1.01}, "in r²SCAN": {"parts": ["Al vacancy", "Y on Al's site"], "the parts' distances from each other, from an antisite's lattice site": [5.47]}}, {"form": 9, "energy, eV": {"r²SCAN": 1.22, "PBEsol": 1.19, "RPBE": 1.07}, "in r²SCAN": {"parts": ["Y vacancy", "Y on Al's site", "Y on Al's site"], "the parts' distances from each other, from an antisite's lattice site": [3.07, 3.07, 4.57], "other atoms far off any site, with that distance": [["Y", 0.77], ["Y", 0.77]]}}, {"form": 10, "energy, eV": {"r²SCAN": 1.24, "PBEsol": 1.19, "RPBE": 1.2}, "in r²SCAN": {"parts": ["Al vacancy", "Y on Al's site"], "the parts' distances from each other, from an antisite's lattice site": [3.56]}}], "hops, with energies likewise": [{"hop": 1, "from form": 2, "to form": 2, "moves": ["Y goes 1.82 Å, from Al's site to Al's site"], "saddle, eV": {"r²SCAN": 0.85, "PBEsol": 0.79, "RPBE": 0.87}}, {"hop": 2, "from form": 5, "to form": 2, "moves": ["Al goes 2.43 Å along about ⟨110⟩, from Al's site to Al's site"], "saddle, eV": {"r²SCAN": 1.2, "PBEsol": 1.18, "RPBE": 1.17}}, {"hop": 3, "from form": 3, "to form": 2, "moves": ["Al goes 2.67 Å, from Al's site to Al's site"], "saddle, eV": {"r²SCAN": 1.34, "PBEsol": 1.3, "RPBE": 1.27}, "r²SCAN Vineyard prefactor from form 1, THz": 2.6}, {"hop": 4, "from form": 3, "to form": 9, "moves": ["Y goes 2.15 Å along about ⟨12-2⟩, from Y's site to Al's site"], "saddle, eV": {"r²SCAN": 1.53, "PBEsol": 1.45, "RPBE": 1.35}, "r²SCAN Vineyard prefactor from form 1, THz": 9.1}, {"hop": 5, "from form": 1, "to form": 5, "moves": ["Al goes 2.83 Å, from Al's site to Al's site", "Y goes 1.77 Å, from off the sites to Al's site"], "saddle, eV": {"r²SCAN": 1.51, "PBEsol": 1.41, "RPBE": 1.37}, "r²SCAN Vineyard prefactor from form 1, THz": 5.0}, {"hop": 6, "from form": 10, "to form": 10, "moves": ["Y goes 2.46 Å along about ⟨110⟩, from Al's site to Al's site"], "saddle, eV": {"r²SCAN": 1.61, "PBEsol": 1.52, "RPBE": 1.54}}, {"hop": 7, "from form": 1, "to form": 1, "moves": ["Al goes 3.91 Å along about ⟨100⟩, from Al's site to Al's site", "Y goes 0.78 Å along about ⟨100⟩"], "saddle, eV": {"r²SCAN": 1.63, "PBEsol": 1.63, "RPBE": 1.6}}, {"hop": 8, "from form": 4, "to form": 10, "moves": ["Al goes 2.62 Å, from Al's site to Al's site"], "saddle, eV": {"r²SCAN": 1.72, "PBEsol": 1.64, "RPBE": 1.6}}, {"hop": 9, "from form": 6, "to form": 8, "moves": ["Al goes 2.77 Å, from Al's site to Al's site"], "saddle, eV": {"r²SCAN": 1.97, "PBEsol": 1.87, "RPBE": 1.81}}, {"hop": 10, "from form": 2, "to form": 1, "moves": ["Al goes 3.08 Å, from Al's site to Al's site", "Y goes 1.58 Å, from Al's site to off the sites"], "saddle, eV": {"r²SCAN": 1.96, "PBEsol": 1.84, "RPBE": 1.82}}, {"hop": 11, "from form": 7, "to form": 10, "moves": ["Al goes 2.76 Å, from Al's site to Al's site"], "saddle, eV": {"r²SCAN": 2.01, "PBEsol": 1.9, "RPBE": 1.86}}, {"hop": 12, "from form": 8, "to form": 1, "moves": ["Al goes 3.56 Å along about ⟨100⟩, from Al's site to Al's site", "Y goes 1.84 Å, from Al's site to off the sites"], "saddle, eV": {"r²SCAN": 2.27, "PBEsol": 2.04, "RPBE": 1.99}}, {"hop": 13, "from form": 2, "to form": 4, "moves": ["Al goes 3.47 Å along about ⟨110⟩, from Al's site to Al's site"], "saddle, eV": {"r²SCAN": 2.55, "PBEsol": 2.33, "RPBE": 2.26}, "r²SCAN Vineyard prefactor from form 1, THz": 18.0}, {"hop": 14, "from form": 6, "to form": 7, "moves": ["Y goes 3.08 Å along about ⟨100⟩, from Al's site to Y's site", "Y goes 2.64 Å, from Y's site to Al's site"], "saddle, eV": {"r²SCAN": 2.59, "PBEsol": 2.43, "RPBE": 2.31}, "r²SCAN Vineyard prefactor from form 1, THz": 29.0}], "directions": {"in the basal plane": {"the hops in one period of r²SCAN's route, each in some orientation and sense": [13, 8, 6, 8, 13, 10, 7, 10], "limiting hop": {"r²SCAN": 13, "PBEsol": 13, "RPBE": 13}, "migration barrier, eV": {"r²SCAN": 2.55, "PBEsol": 2.33, "RPBE": 2.26, "spread": "0.29 eV, or 12% of their mean size"}, "activation energy, with its formation, eV": {"r²SCAN": 6.18, "PBEsol": 5.46, "RPBE": 5.33, "spread": "0.85 eV, or 15% of their mean size"}, "r²SCAN migration volume": 8.1, "rates": {"r²SCAN unstable mode, i THz": 4.3, "r²SCAN Vineyard prefactor from form 1, in the fixed cell, THz": 18.0, "prefactor with thermal expansion, as used, THz": 120.0, "log10 of the passages over one such saddle each way, per second, over the number of defects in the lowest form": {"100 °C": {"r²SCAN": -20.4, "PBEsol": -17.4, "RPBE": -16.5, "spread": 3.9}, "300 °C": {"r²SCAN": -8.4, "PBEsol": -6.4, "RPBE": -5.8, "spread": 2.6}, "400 °C": {"r²SCAN": -5.0, "PBEsol": -3.4, "RPBE": -2.9, "spread": 2.1}}}, "log10 of the defect's own diffusion coefficient at 300 °C, in cm²/s": {"r²SCAN": -22.9, "PBEsol": -21.1, "RPBE": -20.4}, "limiting saddle, in r²SCAN": {"moving atoms": [{"element": "Al", "off the straight line": 0.08, "neighbours": {"Y": "1 at 2.79, 1 at 2.89, 1 at 2.95, 1 at 3.01", "Al": "1 at 2.95, 1 at 3.05, 1 at 3.20, 1 at 3.27"}, "Bader charge": -0.62, "Bader volume": 25.5}], "structure": {"elements, in order": "Al70Y25", "positions": [[1.7974, -6.3656, -5.8078], [-1.7888, -6.2684, -5.6968], [2.2281, -8.6919, -8.0642], [4.839, -10.0695, -8.0296], [-0.017, -9.3206, -1.1145], [1.813, -6.2177, -1.1155], [-1.8172, -6.2232, -1.1187], [3.1422, -6.9909, -3.4023], [1.3589, -10.1109, -3.3844], [5.0366, -10.2118, -3.3561], [0.1092, -9.2999, -10.1771], [1.8755, -6.3562, -10.2158], [-1.9154, -6.1659, -10.3441], [3.1702, -6.9625, -12.589], [1.3182, -10.1238, -12.5905], [5.0374, -10.2021, -12.631], [3.1281, -14.7533, -5.6966], [4.9438, -11.7393, -5.7018], [1.4454, -11.7037, -5.6455], [-0.0128, -1.5904, -8.0095], [-1.8661, -4.5961, -7.9981], [1.7769, -4.7279, -8.0089], [3.1188, -14.7662, -1.1361], [4.9966, -11.7706, -1.1367], [1.3397, -11.692, -1.1578], [0.0618, -1.6581, -3.4202], [-1.795, -4.6511, -3.4294], [1.7843, -4.6669, -3.4528], [3.0759, -14.7102, -10.2877], [4.9339, -11.7251, -10.2903], [1.4061, -11.6343, -10.2622], [0.0513, -1.6543, -12.5655], [-1.8251, -4.6098, -12.5706], [1.8059, -4.6542, -12.532], [-3.17, -14.8582, -5.7355], [-1.3905, -11.6446, -5.7235], [-4.8985, -11.7408, -5.7264], [0.0678, -12.2195, -7.9276], [-1.7872, -15.6912, -7.9926], [1.7169, -15.5375, -7.9957], [-3.1394, -14.7707, -1.136], [-1.3843, -11.6839, -1.1535], [-4.8454, -11.7716, -1.1398], [-0.0066, -12.472, -3.4449], [-1.7693, -15.5765, -3.4424], [1.74, -15.5523, -3.4213], [-3.1325, -14.8487, -10.2627], [-1.343, -11.6275, -10.2555], [-4.9188, -11.7277, -10.2868], [-0.0036, -12.4716, -12.5397], [-1.7403, -15.5538, -12.5431], [1.703, -15.5144, -12.556], [0.0286, -20.2906, -5.7095], [1.7631, -17.1382, -5.7011], [-1.7948, -17.2026, -5.723], [-3.2261, -6.9945, -8.0214], [-4.9171, -10.1278, -8.0279], [-1.5664, -10.0474, -8.081], [0.0708, -20.2862, -1.1457], [1.7392, -17.1316, -1.1463], [-1.7609, -17.1232, -1.1457], [-3.1669, -7.0213, -3.4125], [-4.8631, -10.175, -3.4035], [-1.3855, -10.0855, -3.4405], [0.0154, -20.2596, -10.2945], [1.682, -17.106, -10.2967], [-1.7414, -17.1913, -10.2791], [-3.2051, -6.9814, -12.5841], [-4.8758, -10.1689, -12.5799], [-1.3639, -10.1066, -12.5486], [-0.2123, -7.0314, -8.1873], [3.3574, -9.1623, -5.441], [-0.0041, -7.1935, -3.2884], [3.1934, -9.0977, -1.1234], [-0.0223, -7.2345, -12.5408], [3.284, -9.1406, -10.6096], [3.138, -12.7044, -7.9781], [-0.0073, -3.6609, -5.7438], [3.1786, -12.7391, -3.3873], [0.0071, -3.6851, -1.1332], [3.1423, -12.6897, -12.5939], [-0.0112, -3.6839, -10.267], [-3.1328, -12.808, -8.0124], [-0.0358, -14.5179, -5.7324], [-3.124, -12.7733, -3.4641], [-0.0201, -14.5134, -1.1468], [-3.107, -12.7411, -12.519], [-0.0346, -14.459, -10.2091], [0.0085, -18.2074, -7.9803], [-3.2503, -9.0642, -5.7109], [-0.0089, -18.221, -3.4186], [-3.1417, -9.0674, -1.12], [-0.0086, -18.2239, -12.5965], [-3.185, -9.0297, -10.3467], [0.1334, -9.0611, -5.9324]]}}}, "along c": {"the hops in one period of r²SCAN's route, each in some orientation and sense": [5, 2, 1, 2, 5, 5, 2, 1, 2, 5], "limiting hop": {"r²SCAN": 5, "PBEsol": 5, "RPBE": 4}, "migration barrier, eV": {"r²SCAN": 1.51, "PBEsol": 1.41, "RPBE": 1.35, "spread": "0.15 eV, or 11% of their mean size"}, "activation energy, with its formation, eV": {"r²SCAN": 5.13, "PBEsol": 4.54, "RPBE": 4.42, "spread": "0.71 eV, or 15% of their mean size"}, "r²SCAN migration volume": 4.1, "rates": {"r²SCAN unstable mode, i THz": 3.7, "r²SCAN Vineyard prefactor from form 1, in the fixed cell, THz": 5.0, "prefactor with thermal expansion, as used, THz": 13.0, "prefactor in a method with another limiting hop or lowest form, from r²SCAN's vibrations of those, with thermal expansion, as used, THz": {"RPBE": 22.0}, "log10 of the passages over one such saddle each way, per second, over the number of defects in the lowest form": {"100 °C": {"r²SCAN": -7.2, "PBEsol": -5.9, "RPBE": -5.0, "spread": 2.2}, "300 °C": {"r²SCAN": -0.1, "PBEsol": 0.7, "RPBE": 1.4, "spread": 1.5}, "400 °C": {"r²SCAN": 1.8, "PBEsol": 2.6, "RPBE": 3.2, "spread": 1.4}}}, "log10 of the defect's own diffusion coefficient at 300 °C, in cm²/s": {"r²SCAN": -15.2, "PBEsol": -14.4, "RPBE": -13.9}, "limiting saddle, in r²SCAN": {"moving atoms": [{"element": "Al", "off the straight line": 0.06, "neighbours": {"Al": "1 at 2.58, 1 at 2.59, 1 at 3.01, 1 at 3.21", "Y": "2 at 2.95, 1 at 3.04"}}, {"element": "Y", "off the straight line": 0.05, "neighbours": {"Al": "1 at 2.88, 2 at 2.93, 1 at 2.96, 2 at 3.04, 1 at 3.30, 1 at 3.40", "Y": "1 at 3.17, 1 at 3.19, 1 at 3.23, 1 at 3.33"}}], "structure": {"elements, in order": "Al70Y25", "positions": [[1.6989, -6.3259, -5.7022], [-1.7115, -6.3144, -5.7038], [3.1338, -7.0862, -8.0075], [1.5409, -10.0095, -8.1184], [4.9483, -10.1391, -8.0281], [0.0011, -9.3401, -1.0741], [1.818, -6.2401, -1.1025], [-1.8438, -6.203, -1.1081], [3.1205, -7.0755, -3.4057], [1.4404, -10.0737, -3.2938], [4.9388, -10.1532, -3.3953], [0.0157, -9.3337, -10.3321], [1.8254, -6.2406, -10.308], [-1.8378, -6.2273, -10.3082], [3.1875, -6.9908, -12.5599], [1.3711, -10.1465, -12.5442], [4.9626, -10.1516, -12.5722], [3.1642, -14.8045, -5.725], [4.965, -11.7253, -5.7241], [0.0322, -1.6008, -8.0112], [-1.775, -4.6807, -7.9944], [1.7706, -4.6961, -7.9943], [3.1121, -14.7172, -1.161], [4.9017, -11.7431, -1.1534], [1.3724, -11.706, -1.154], [-0.0028, -1.6138, -3.4159], [-1.7835, -4.6479, -3.4312], [1.759, -4.6893, -3.42], [3.1099, -14.7655, -10.2765], [4.9567, -11.7139, -10.2979], [1.3627, -11.6965, -10.2274], [0.0095, -1.6105, -12.5672], [-1.8332, -4.6235, -12.5618], [1.8168, -4.638, -12.5563], [-3.1884, -14.8024, -5.7064], [-1.6276, -11.7225, -5.6784], [-4.8826, -11.7462, -5.7069], [0.7452, -11.9934, -6.6814], [-1.8022, -15.5974, -7.986], [1.7834, -15.5779, -7.9838], [-3.1297, -14.7921, -1.122], [-1.3573, -11.6961, -1.1641], [-4.9374, -11.7235, -1.1298], [-0.0067, -12.3513, -3.5769], [-1.8186, -15.6101, -3.4151], [1.7869, -15.5704, -3.4371], [-3.1166, -14.7784, -10.286], [-1.357, -11.7078, -10.269], [-4.9037, -11.7205, -10.2935], [0.0101, -12.509, -12.5546], [-1.7048, -15.5293, -12.5519], [1.7024, -15.5157, -12.5566], [0.0317, -20.2873, -5.7081], [1.8185, -17.1772, -5.7074], [-1.8436, -17.1895, -5.7072], [-3.1524, -7.0453, -8.0123], [-4.9035, -10.1463, -8.0239], [-1.3107, -10.2583, -8.022], [0.0041, -20.2609, -1.1405], [1.7399, -17.12, -1.1389], [-1.7495, -17.1493, -1.1329], [-3.1442, -7.0446, -3.4036], [-4.9032, -10.1466, -3.3948], [-1.4766, -10.0888, -3.3513], [0.0267, -20.2435, -10.2825], [1.7283, -17.1421, -10.2763], [-1.7341, -17.1452, -10.2776], [-3.1951, -6.9945, -12.5521], [-4.9156, -10.1371, -12.5567], [-1.3613, -10.1478, -12.5482], [-0.021, -7.217, -8.172], [3.3041, -9.1233, -5.6964], [-0.0246, -7.1993, -3.2277], [3.1838, -9.0853, -1.0642], [-0.0099, -7.2454, -12.5616], [3.2109, -9.0782, -10.3638], [3.2564, -12.7518, -8.0168], [0.0054, -3.6373, -5.7191], [3.1107, -12.6999, -3.5191], [0.0031, -3.6652, -1.122], [3.1447, -12.7061, -12.5455], [-0.0008, -3.6604, -10.2889], [-3.1898, -12.7817, -8.0283], [-0.0513, -14.648, -5.6802], [-3.1816, -12.7889, -3.3707], [-0.0139, -14.4991, -1.2195], [-3.1326, -12.7228, -12.5742], [-0.0034, -14.4942, -10.1826], [-0.0065, -18.2043, -7.9672], [-3.2477, -9.0881, -5.726], [-0.0067, -18.1998, -3.4409], [-3.1707, -9.0738, -1.0794], [-0.0016, -18.2074, -12.5716], [-3.1391, -9.0893, -10.2986], [0.0798, -9.2055, -5.6748]]}}}}, "for reference, copper's vacancy, calculated alike": {"migration barrier, eV": {"r²SCAN": 0.81, "PBEsol": 0.82, "RPBE": 0.69}, "activation energy, with its formation, eV": {"r²SCAN": 1.96, "PBEsol": 2.07, "RPBE": 1.68}}, "run_times": ["r²SCAN relaxation of the crystal, and its stresses in each functional, in our DFT code (8 atoms): 59 s on 16 vCPUs (AMD EPYC).", "r²SCAN relaxation in our DFT code (96 atoms): 11 s on 16 vCPUs (AMD EPYC).", "r²SCAN single point, with a search for lower electronic states, in our DFT code (96 atoms): 226 s on 16 vCPUs (AMD EPYC).", "PBEsol single point, with a search for lower electronic states, in our DFT code, 25 runs (95 to 96 atoms): 11 to 20 s each on one H200.", "RPBE single point, with a search for lower electronic states, in our DFT code, 25 runs (95 to 96 atoms): 11 to 18 s each on one H200.", "r²SCAN vibrations in our DFT code, 6 runs (95 to 96 atoms): 9 to 269 s each on one H200.", "search for forms and paths on a learned potential (95 atoms): 2,341 s on 16 vCPUs (AMD EPYC).", "r²SCAN single points on proposed structures in our DFT code, 7 runs (95 atoms): 9 to 14 s each on one H200.", "r²SCAN relaxation in our DFT code, 10 runs (95 atoms): 7 to 12 s each on one H200.", "r²SCAN climbing-image elastic band in our DFT code, 14 runs (95 atoms): 13 to 21 s each on one H200.", "r²SCAN single point, with a search for lower electronic states, in our DFT code, 24 runs (95 atoms): 14 to 24 s each on one H200."]}